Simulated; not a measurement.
{"property": "segregation of a dopant, solute or vacancy to a planar fault", "host": "Nb", "host_structure": "bcc", "fault": "top of the slip by 1/2[1 -1 1] on (1 1 0)", "guest": "Hf on a site of Nb", "series": ["Guests on sites of Nb at the top of the slip by 1/2[1 -1 1] on (1 1 0) in bcc Nb"], "definition": "A segregation energy is that of the cell with the guest at a site, less that with it at the reference, 10.6 Å from the fault's middle. A negative one means that the fault binds the guest. The crystal has slipped by 0.50 of the vector, where its energy is highest, so a negative one lowers the barrier to slip.", "method": "r²SCAN, with plane waves and PAW, in a fixed periodic cell of 108 sites, in which the faults lie 21 Å apart and the guest 9.3 Å from its images. The learned potential PET-MAD, which knows no charge, relaxed 15 starts, with the guest or its neighbours pushed off each site. r²SCAN relaxed every atom, from each ideal site, keeping each start's symmetry, with each atomic plane's centre held sideways. The plane waves faded out smoothly about a cutoff of 330 eV, with Gaussian smearing of 0.2 eV, and energies are taken to zero width. It was relaxed on 4×3×1 k-points, and its energy is on 7×6×2 (generalised). The DFT code's search for lower electronic states ran on each final structure, on the coarser mesh, and included magnetic ones. PBEsol and RPBE repeated the main sites as single points on r²SCAN's structures, at 300 and 300 eV. The structures were scaled by 0.991 for PBEsol and 1.008 for RPBE, which brings the pure host to that functional's own volume. There is no spin–orbit coupling, and no vibration or temperature. Neighbours are listed out to 3.49 Å, or to 1.22 times the nearest one's distance if that is more.", "known_errors": "These segregation energies haven't been checked against measurements. Wider or longer cells, or denser k-meshes, moved the energies of ten substitutional solutes in nonmagnetic elemental metals by 0.005 eV (5%) on average, and at most by 0.02. Larger cells weren't tried in compounds. A search with three times the starts and no symmetry changed one of 13 cases drawn at random, none of them an interstitial, by over 0.01 eV. That was Ni in TiN, by 0.06, which can leave its site in several directions. A metal's expansion is an estimate, corrected by the finer mesh's stress and a guessed stiffness, and can differ by 0.05 Å from its relaxed structure's.", "segregation_energy_on_the_site_nearest_the_fault's_middle_eV": {"r2SCAN": -0.188, "PBEsol": -0.202, "RPBE": -0.183}, "agreement": "The methods agree on the sign. They span 0.019, or 10% of their mean size.", "sites": [{"height_ang": -1.25, "segregation_energy_eV": {"r2SCAN": -0.188, "PBEsol": -0.202, "RPBE": -0.183}, "r2SCAN": {"without_the_guest": {"neighbours_ang": "4 Nb at 2.861, 2 Nb at 2.868, 2 Nb at 2.882, 2 Nb at 3.304, 2 Nb at 3.310", "bader_charge_e": -0.02}, "neighbours_ang": "2 Nb at 2.905, 1 Nb at 2.912, 3 Nb at 2.922, 1 Nb at 2.980, 1 Nb at 2.997, 1 Nb at 3.234, 1 Nb at 3.251, 1 Nb at 3.318, 1 Nb at 3.324", "move_off_the_site_ang": 0.04, "bader_charge_e": 0.71, "segregation_on_the_coarser_mesh_eV": -0.188}}, {"height_ang": -3.6, "segregation_energy_eV": {"r2SCAN": -0.02, "PBEsol": -0.023, "RPBE": -0.016}, "r2SCAN": {"without_the_guest": {"neighbours_ang": "2 Nb at 2.846, 4 Nb at 2.861, 2 Nb at 2.868, 2 Nb at 3.291, 2 Nb at 3.304, 2 Nb at 3.310", "bader_charge_e": 0.02}, "neighbours_ang": "5 Nb at 2.917, 1 Nb at 2.921, 2 Nb at 2.937, 2 Nb at 3.268, 2 Nb at 3.275, 2 Nb at 3.284", "move_off_the_site_ang": 0.0, "bader_charge_e": 0.76, "segregation_on_the_coarser_mesh_eV": -0.013}}, {"height_ang": -5.91, "segregation_energy_eV": {"r2SCAN": 0.026}, "r2SCAN": {"without_the_guest": {"neighbours_ang": "2 Nb at 2.846, 6 Nb at 2.862, 2 Nb at 3.291, 4 Nb at 3.305", "bader_charge_e": 0.01}, "neighbours_ang": "2 Nb at 2.913, 4 Nb at 2.922, 2 Nb at 2.929, 5 Nb at 3.278, 1 Nb at 3.283", "move_off_the_site_ang": 0.01, "bader_charge_e": 0.75, "segregation_on_the_coarser_mesh_eV": 0.033}}, {"height_ang": -8.25, "segregation_energy_eV": {"r2SCAN": -0.006}, "r2SCAN": {"without_the_guest": {"neighbours_ang": "8 Nb at 2.862, 6 Nb at 3.305", "bader_charge_e": 0.0}, "neighbours_ang": "6 Nb at 2.927, 2 Nb at 2.933, 3 Nb at 3.276, 1 Nb at 3.281, 2 Nb at 3.293", "move_off_the_site_ang": 0.0, "bader_charge_e": 0.74, "segregation_on_the_coarser_mesh_eV": -0.005}}, {"height_ang": -10.59, "role": "the reference", "stands_at_eV": 0.0, "r2SCAN": {"without_the_guest": {"neighbours_ang": "8 Nb at 2.861, 6 Nb at 3.304", "bader_charge_e": 0.0}, "neighbours_ang": "6 Nb at 2.926, 2 Nb at 2.929, 6 Nb at 3.278", "move_off_the_site_ang": 0.0, "bader_charge_e": 0.74}}], "change_in_the_fault's_energy_for_each_percent_of_those_sites_mJ_per_m2": {"about": "It's an estimate for dilute guests spread at random, with no segregation. One part sums the energies on the 6 atomic planes of Nb nearest the fault, and is uncertain by about 0.7, from the reference alone. The other is from the fault's own stress, as each per cent changes the lattice by +0.068%, taken as alike along all axes.", "r2SCAN": -6.3, "its_parts": {"from_the_sites": -7.5, "from_the_lattice": 1.3}}, "relaxation_volume_at_the_reference_from_the_cell's_pressure_r2SCAN_ang3": 3.7, "clean_fault_r2SCAN": {"energy_mJ_per_m2": 670, "expansion_along_the_normal_ang": 0.15, "volume_for_each_site_ang3": 18.16}, "perfect_crystal_r2SCAN": {"space_group": "Im-3m (229)", "unstrained_cell_to_which_the_indices_refer": {"a_ang": 3.304, "b_ang": 3.304, "c_ang": 3.304, "alpha": 90.0, "beta": 90.0, "gamma": 90.0}, "bulk_modulus_at_fixed_shape_and_sites_GPa": 174}, "structures_r2SCAN": {"about": "The atoms are those nearest the guest, in Å from it, with z along the fault's normal.", "cell_ang": [[7.629, -5.395, 0.0], [1.907, 10.79, 0.0], [-1.431, 0.0, 21.181]], "at_a_height_of_-1.25_ang": ["Hf 0.000 0.000 0.000", "Nb -1.469 -0.017 2.504", "Nb 1.470 0.059 2.506", "Nb -0.967 -1.338 -2.399", "Nb 2.921 -0.030 -0.018", "Nb -2.921 0.071 -0.013", "Nb 0.965 1.365 -2.398", "Nb 0.973 -2.817 -0.034", "Nb -0.978 2.833 -0.026", "Nb -1.891 -2.623 -0.037", "Nb 1.888 2.646 -0.040", "Nb 1.901 -1.338 -2.367", "Nb -1.904 1.367 -2.357", "Nb -0.486 -2.659 2.474", "Nb 0.484 2.701 2.473", "Nb 2.372 -2.628 2.477", "Nb -2.380 2.649 2.481", "Nb 3.815 -2.674 -0.033", "Nb 0.001 -4.036 -2.383", "Nb -0.001 0.015 -4.691", "Nb -3.819 -1.327 -2.404", "Nb -0.001 4.061 -2.378", "Nb 3.816 1.357 -2.407", "Nb -3.344 -2.719 2.460", "Nb 3.351 2.741 2.455", "Nb -4.332 0.020 2.474", "Nb 0.474 -1.323 4.832", "Nb -0.476 1.355 4.832"], "at_the_reference": ["Hf 0.000 0.000 0.000", "Nb -0.969 2.759 -0.002", "Nb 0.969 -2.759 0.002", "Nb 0.976 1.374 -2.392", "Nb -0.976 -1.374 2.392", "Nb 0.975 1.377 2.393", "Nb -0.975 -1.377 -2.393", "Nb 2.929 0.002 0.001", "Nb -2.929 -0.002 -0.001", "Nb 1.892 2.674 -0.001", "Nb -1.892 -2.674 0.001", "Nb -1.890 1.339 2.321", "Nb 1.890 -1.339 -2.321", "Nb -1.890 1.339 -2.322", "Nb 1.890 -1.339 2.322", "Nb 3.815 -2.697 0.000", "Nb 0.002 4.050 2.348", "Nb 0.002 4.049 -2.349", "Nb 3.818 1.348 2.348", "Nb 3.818 1.349 -2.349", "Nb -3.818 -1.349 2.349", "Nb -3.818 -1.348 -2.348", "Nb -0.002 -4.049 2.349", "Nb -0.002 -4.050 -2.348", "Nb 0.001 -0.001 -4.693", "Nb -0.001 0.001 4.693"]}, "run_times": ["r²SCAN relaxation of the perfect crystal, in the DFT code (1 atoms): 10 s on 8 vCPUs (AMD EPYC).", "r²SCAN single points of the perfect crystal, in the DFT code (9 atoms): 92 s on 8 vCPUs (AMD EPYC).", "r²SCAN relaxations and single points along a slip, in the DFT code (9 atoms): 544 s on 16 vCPUs (AMD EPYC).", "a search of a guest's sites and forms on the learned potential PET-MAD (108 atoms): 32 s on 16 vCPUs (Intel Xeon).", "r²SCAN runs of the wide cell without a guest, in the DFT code, 2 runs (108 atoms): 293 to 439 s each on 16 vCPUs (AMD EPYC, AMD EPYC 9755).", "r²SCAN relaxation and single point of a guest at one site, in the DFT code, 5 runs (108 atoms): 1,125 to 2,673 s each on 16 vCPUs (AMD EPYC, AMD EPYC 9755, Intel Xeon).", "PBEsol search for the perfect crystal's volume, in the DFT code (1 atoms): 4 s on 8 vCPUs (AMD EPYC).", "PBEsol single points on r²SCAN's structures, in the DFT code, 3 runs (108 atoms): 536 to 931 s each on 16 vCPUs (Intel Xeon 6975P-C, Intel Xeon Platinum 8488C).", "RPBE search for the perfect crystal's volume, in the DFT code (1 atoms): 4 s on 8 vCPUs (AMD EPYC).", "RPBE single points on r²SCAN's structures, in the DFT code, 3 runs (108 atoms): 549 to 686 s each on 16 vCPUs (AMD EPYC 9755, Intel Xeon 6975P-C)."]}